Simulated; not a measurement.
{"material": "amorphous As₃₈Ge₂₀S₃₆.₁Se₅.₉", "family": "chalcogenide glasses", "design": {"Ge": 20, "As": 38, "Sb": 0, "Si": 0, "Ga": 0, "chalcogens": {"S": 86, "Se": 14}}, "nominal_atomic_percent": {"As": 38, "Ge": 20, "S": 36.12, "Se": 5.88}, "method": "One small cell of this glass, which a learned potential quenched from the melt. r²SCAN-D3 in the DFT code relaxed the atoms without spin, in a cell whose volume the potential had set, and HSE06 was run on the result. A gap lies between a cell's highest filled and lowest empty levels at Γ. The gap without tail states leaves about four orbitals per hundred atoms out of each band. The formation energy is from the elements' crystals, with no correction. The quench is many orders of magnitude faster than any real melt's, and the glass has no hydrogen or pores, so a deposited film may be denser or lighter. This composition may crystallise or unmix when it is really melted. In tests r²SCAN-D3 lowered the potential's resting cells by 20 to 75 meV/atom, so the potential's structures are approximate.", "check_against_measurements": "None of these values has been checked against measurements.", "atoms_in_the_cell": {"As": 32, "Ge": 16, "S": 30, "Se": 5}, "shows_crystalline_order": false, "formation_energy_ev_per_atom": -0.08, "r2scan_gap_ev": 0.388, "r2scan_gap_without_tail_states_ev": 1.522, "hse06_gap_ev": 0.767, "hse06_gap_without_tail_states_ev": 1.968, "relaxation": {"converged": true, "steps": 17, "energy_change_ev": -2.118, "largest_force_left_ev_per_angstrom": 0.046}, "structure_from_the_learned_potential": {"cubic_cell_side_angstrom": 13.168, "positions_angstrom": {"As": [[6.965, 10.306, 7.293], [12.582, 2.898, 1.692], [11.539, 4.815, 7.462], [11.747, 8.362, 9.185], [12.322, 1.253, 5.005], [2.854, 8.173, 5.169], [3.661, 9.052, 1.858], [5.863, 1.274, 1.571], [2.878, 4.128, 1.875], [3.743, 9.256, 11.249], [6.804, 12.666, 7.84], [0.288, 8.25, 7.391], [0.625, 5.822, 7.272], [11.137, 2.025, 12.571], [12.26, 3.815, 9.625], [2.487, 5.913, 3.797], [12.753, 6.965, 10.968], [1.742, 9.538, 3.442], [4.587, 12.923, 9.067], [6.461, 2.823, 7.917], [4.926, 8.499, 9.205], [10.197, 6.504, 8.716], [4.506, 7.367, 3.533], [12.019, 8.736, 5.346], [12.281, 12.437, 2.024], [0.753, 0.901, 1.139], [10.831, 5.395, 10.858], [8.308, 11.199, 9.153], [0.129, 3.379, 4.139], [1.014, 5.365, 9.681], [0.982, 12.741, 4.717], [2.405, 0.544, 2.936]], "Ge": [[5.278, 2.54, 11.17], [8.733, 10.583, 5.652], [8.532, 8.773, 2.773], [1.066, 7.388, 2.393], [6.12, 5.742, 10.084], [11.745, 7.003, 2.396], [9.659, 7.934, 0.007], [12.949, 0.304, 8.788], [7.759, 1.042, 13.135], [10.325, 12.153, 8.03], [0.775, 11.508, 11.494], [11.005, 12.769, 13.119], [3.962, 12.523, 12.707], [2.532, 0.655, 6.402], [7.098, 3.108, 4.134], [8.55, 5.42, 3.032]], "S": [[0.94, 4.344, 0.744], [2.043, 11.476, 0.207], [7.062, 0.965, 3.479], [4.889, 11.312, 10.977], [9.202, 3.847, 4.486], [8.059, 7.208, 4.275], [11.689, 6.61, 4.624], [7.856, 10.709, 3.607], [7.034, 1.167, 10.998], [11.031, 0.767, 3.152], [10.801, 0.944, 9.021], [4.494, 2.946, 9.076], [10.058, 8.929, 6.411], [4.2, 6.356, 9.075], [5.311, 12.255, 1.301], [11.737, 11.152, 11.706], [10.69, 9.075, 2.038], [6.681, 4.431, 2.33], [12.506, 11.459, 7.902], [2.4, 7.665, 0.582], [1.005, 0.381, 10.657], [3.169, 11.933, 7.691], [7.542, 8.258, 0.873], [7.546, 4.646, 8.737], [3.621, 1.571, 12.375], [9.214, 2.703, 0.368], [2.33, 2.724, 3.735], [0.93, 1.828, 7.629], [10.059, 5.738, 1.348], [9.671, 12.573, 5.929]], "Se": [[5.841, 4.612, 12.154], [5.514, 3.639, 5.841], [1.664, 9.752, 10.148], [8.763, 12.075, 0.223], [6.942, 7.93, 10.426]]}}, "structure_relaxed_by_dft": {"cubic_cell_side_angstrom": 13.168, "positions_angstrom": {"As": [[7.102, 10.054, 7.345], [12.462, 2.95, 2.239], [11.306, 4.913, 7.432], [11.46, 8.492, 9.098], [12.442, 1.355, 5.296], [2.799, 8.537, 4.984], [4.002, 8.862, 1.796], [5.877, 1.328, 1.464], [3.098, 4.062, 2.18], [3.493, 9.242, 11.277], [6.652, 12.411, 7.714], [0.14, 8.265, 7.471], [0.407, 5.854, 7.419], [11.21, 1.945, 12.331], [11.911, 3.978, 9.677], [3.038, 6.008, 4.179], [12.375, 7.198, 10.983], [1.865, 9.415, 2.945], [4.544, 12.659, 9.063], [6.674, 2.777, 7.779], [4.745, 8.418, 9.177], [9.912, 6.698, 8.501], [4.812, 7.593, 3.845], [12.262, 8.915, 5.25], [12.38, 12.558, 2.13], [0.729, 1.172, 1.276], [10.378, 5.68, 10.75], [8.304, 11.239, 9.114], [0.303, 3.427, 4.478], [0.714, 5.531, 9.854], [1.001, 12.791, 4.964], [2.302, 0.563, 3.131]], "Ge": [[5.372, 2.352, 10.975], [8.681, 10.621, 5.567], [8.411, 8.617, 2.823], [1.64, 6.901, 2.269], [5.972, 5.623, 9.983], [11.985, 7.307, 2.056], [9.462, 7.71, 0.043], [12.706, 0.483, 8.786], [7.865, 1.08, 13.139], [10.15, 12.338, 7.859], [0.642, 11.511, 11.488], [11.057, 12.879, 0.06], [3.956, 12.51, 12.611], [2.627, 0.796, 6.598], [7.164, 3.027, 4.058], [8.746, 5.278, 3.002]], "S": [[1.141, 4.561, 1.308], [2.049, 11.567, 0.115], [6.973, 0.897, 3.412], [4.858, 11.153, 10.949], [9.305, 3.617, 4.404], [8.523, 7.009, 4.352], [12.188, 6.853, 4.332], [7.56, 10.482, 3.635], [7.1, 0.989, 10.956], [11.193, 0.98, 3.252], [10.553, 1.109, 8.903], [4.658, 2.693, 8.838], [10.186, 9.116, 6.226], [4.147, 6.246, 8.849], [5.29, 12.29, 1.196], [11.765, 11.0, 12.066], [10.421, 9.164, 1.942], [6.756, 4.425, 2.349], [12.327, 11.663, 7.84], [3.194, 7.165, 0.571], [0.748, 0.405, 10.671], [3.064, 11.834, 7.665], [7.342, 7.974, 1.015], [7.576, 4.56, 8.833], [3.612, 1.483, 12.097], [9.359, 2.652, 0.289], [2.465, 2.706, 3.977], [0.793, 1.952, 7.726], [10.225, 5.679, 1.358], [9.506, 12.68, 5.722]], "Se": [[5.533, 4.47, 12.004], [5.689, 3.751, 5.788], [1.494, 9.78, 10.092], [8.805, 12.113, 0.28], [6.698, 7.81, 10.497]]}}, "run_times": ["a learned potential's quench at 0.5 K/ps in LAMMPS, 4 melts to a run, 4 runs (399 to 401 atoms): 6,969 to 7,096 s each on 4 vCPUs (AMD EPYC).", "a learned potential's quench of 6 small cells in LAMMPS (80 atoms): 335 s on 4 vCPUs (AMD EPYC).", "r²SCAN-D3 relaxation, 6 runs (78 to 83 atoms): 220 to 358 s each on 16 vCPUs (AMD EPYC, Intel Xeon).", "r²SCAN-D3 single point, 6 runs (78 to 83 atoms): 8 to 19 s each on 16 vCPUs (AMD EPYC, Intel Xeon).", "HSE06 single point, 6 runs (78 to 83 atoms): 18 to 43 s each on 16 vCPUs (AMD EPYC)."]}